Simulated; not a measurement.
{"formula": "Y5AuSb2", "space_group": "Pnma", "property": "Bader charges", "method": {"name": "r²SCAN+rVV10, with Bader's analysis of an all-electron density by linearised augmented plane waves (LAPW), on the structure that was relaxed by PAW", "program": "The DFT code, after a first analysis in the DFT code", "known_error": "LAPW is used since a first analysis by PAW showed a very flat density between the atoms. There a small change of the density can create, remove or multiply the electrons outside the atoms, and the DFT code warns that even a small error or strain can change an atom's charge by over 1 e. We give no figure for LAPW's own error, and these values are for one functional, one volume and one k-mesh, and for its default basis. A larger basis can still change or remove a faint maximum."}, "notes": ["Sites are numbered by element in the order of the structure's list, and are given only where an element's atoms differ by 0.05 e or more.", "A Bader charge is not an oxidation state: in a salt it's usually smaller, and in an alloy it also counts how the atoms share the space.", "Our own script averages the atoms' charges, and gives any maximum of the density on a bond between two like atoms of a non-metal or metalloid to those atoms.", "Electrons between the atoms, as in an electride, count as an atom's unless the density has a maximum there.", "The values leave out spin–orbit coupling."], "caution": "The crystal's structure or ground state is in some doubt; see the notes after the results.", "structure": {"cell": {"a": 12.16, "b": 8.992, "c": 8.029}, "sites": [["Y", "4c", 0.0014, 0.25, 0.0394], ["Y", "4c", 0.2167, 0.25, 0.3305], ["Y", "4c", 0.2986, 0.25, 0.8587], ["Y", "8d", 0.0702, 0.0487, 0.6851], ["Au", "4c", 0.4833, 0.25, 0.0866], ["Sb", "8d", 0.1738, 0.5076, 0.0628]], "relaxed_in": "r²SCAN+rVV10", "starting_structure": "a guess, made by putting other elements into another crystal's structure, and relaxing or resizing it with learned potentials"}, "values": {"mean_charges_e": {"Y": 1.4, "Au": -2.84, "Sb": -2.08}, "charges_of_unlike_sites_e": {"Y1": 1.28, "Y2": 1.6, "Y3": 1.45, "Y4": 1.33}, "mean_basin_volumes_Å3": {"Y": 19.1, "Au": 40.3, "Sb": 41.8}}, "ground_state": {"method": "r²SCAN+rVV10", "program": "dft", "energy_above_hull_meV_per_atom": 2, "magnetic_order": "ferromagnetic", "kind_of_order_is_decided_in_this_method": false}, "notes_on_the_results": {"notes": ["LAPW finds no maxima of the density that belong to no atom, but a small change of the density could create some.", "A run by PAW on the same build, with a cutoff of 700 eV, has no electrons outside the atoms, and the same charges within 0.01 e.", "The LAPW run was spin-polarised, and its cell of 32 atoms ended with an absolute magnetisation of 5.58 μB, for the first analysis's 5.47. Its warning lost_moment compares with the moments that it began with.", "The remaining notes are on the crystal's structure and ground state.", "The magnetic order is undecided, since the lowest states are too close to rank with confidence. DFT often gives a metal weak moments that the real one lacks, so this one's may not be real."]}, "run_times": {"this_property": ["r²SCAN+rVV10 single point with Bader charges (32 atoms, 96 k-points, spin-polarised): 2.0 min on 16 vCPUs (AMD EPYC).", "r²SCAN+rVV10 all-electron LAPW single point with Bader charges (32 atoms, 96 k-points, spin-polarised): 30 min on 16 vCPUs (Intel Xeon).", "r²SCAN+rVV10 single point with Bader charges (32 atoms, 96 k-points, spin-polarised, 700 eV cutoff): 18 min on 4 vCPUs (Intel Xeon).", "Together these used 9.9 vCPU-hours."]}}